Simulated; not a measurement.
{"formula": "La3PtGa5O14", "space_group": "P321", "property": "Bader charges", "method": {"name": "r²SCAN, with Bader's analysis of the density", "program": "our DFT code", "known_error": "In our tests on over 100 crystals, our DFT code's and VASP's mean charges of an element differed by 0.01 e in the median, and by about 0.3 e at most, in perchlorates, where our DFT code's match a calculation with all the electrons."}, "notes": ["Sites are numbered by element in the order of the structure's list, and are given only where an element's atoms differ by 0.05 e or more.", "A Bader charge is not an oxidation state: in a salt it's usually smaller, and in an alloy it also counts how the atoms share the space.", "Our own script averages the atoms' charges, and gives any maximum of the density on a bond between two like atoms of a non-metal or metalloid to those atoms.", "The values leave out spin–orbit coupling.", "The remaining notes are on the crystal's structure and ground state.", "In our tests on compounds of Rh, Ir, Pd, Pt or Au with oxygen or a halogen, the gap in r²SCAN was typically 30 to 50% narrower than HSE06's, which may itself be too wide.", "With spin–orbit coupling a gap in r²SCAN is usually too narrow, so it needn't be nearer the real one than the gap without."], "structure": {"cell": {"a": 8.234, "c": 5.187}, "sites": [["La", "3e", 0.422, 0, 0], ["Pt", "1a", 0, 0, 0], ["Ga", "2d", "1/3", "2/3", 0.4696], ["Ga", "3f", 0.7567, 0, 0.5], ["O", "2d", "1/3", "2/3", 0.8179], ["O", "6g", 0.0833, 0.2217, 0.7605], ["O", "6g", 0.1472, 0.6893, 0.3044]], "relaxed_in": "r²SCAN", "starting_structure": "a guess, made by putting other elements into another crystal's structure, and relaxing or resizing it with learned potentials"}, "values": {"mean_charges_e": {"La": 2.25, "Pt": 1.63, "Ga": 1.91, "O": -1.28}, "charges_of_unlike_sites_e": {"Ga1": 1.87, "Ga2": 1.95, "O1": -1.36, "O2": -1.18, "O3": -1.36}, "mean_basin_volumes_Å3": {"La": 18.9, "Pt": 12.6, "Ga": 8.4, "O": 13.8}}, "ground_state": {"method": "r²SCAN", "program": "our DFT code", "energy_above_hull_meV_per_atom": 0, "magnetic_order": "none"}, "run_times": {"this_property": ["Our DFT code, r²SCAN single point with Bader charges (23 atoms, 175 k-points): 49 s on 4 vCPUs (AMD EPYC)."]}}